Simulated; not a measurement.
{"reaction": "RuCp2 + CH3CH2OH → Ru(CH3CH2O)Cp + CpH", "what": "Protolysis in the gas: the CH3CH2O of CH3CH2OH takes the place of Cp on Ru, and that leaves with its H.", "abbreviations": {"CpH": "cyclopentadiene, C5H6", "Cp": "cyclopentadienyl, C5H5"}, "about": "One reaction of two uncharged molecules in the gas. The first is a precursor for atomic layer or chemical vapour deposition, a fragment of one or the product of its earlier exchanges, and the other a co-reactant, etchant, by-product or radical that it may meet. Such reactions run where doses overlap, and are only analogues of those on a surface. The reaction was listed by rule, so the same pair may react faster in another way, and its molecules may never have been made. Each is taken as a monomer, though some, such as BH3 and many of Al's, dimerise. Formulas show which atoms are joined, and no multiple bonds.", "method": {"program": "PySCF 2.15.1, in Gaussian basis sets with density fitting. Elements beyond Kr have scalar-relativistic core potentials, and lighter ones no relativity.", "search": "The learned potential OrbMol-v2 searched each molecule's shapes, conformers and spins. It sought the path from random guesses with the bonds half made, and by drawing the free molecules together, and followed each saddle down on both sides. Isomers of one complex are taken to interconvert freely.", "structures": "The lowest few forms of each molecule and the lowest path's saddles were relaxed in ωB97X-D3(BJ), in def2-TZVP with def2-SVP on C and H. So were that path's intermediates, and the reactants' complex and the deepest one where the potential binds them by over 34 kJ/mol, in one whole spin. That functional also gave the harmonic vibrations (by finite differences), the dipoles, the Mayer bond orders and the Hirshfeld charges, whose free atoms are spherical, spin-restricted Hartree–Fock ones.", "energies": "Single points on those structures in def2-TZVPD, with no counterpoise correction. ωB97M-V is the main method, and each molecule has the spin that is lowest in it. Open shells are unrestricted, and so is a singlet saddle, pair's complex or molecule with a partly filled d shell, where ωB97X-D3(BJ) finds that lower. Those states were tested for stability only in that functional, from which the others start. The d⁰ molecules of Cr, Ru and Os were tested too, unless a doubt says otherwise, but are taken as open shells only where all four functionals prefer that by 8 kJ/mol or more, since exact exchange favours it. Other singlet molecules are restricted and untested. r²SCAN has no exact exchange, and usually puts barriers too low. Spin–orbit coupling is left out, but for the levels of free O, OH and halogen atoms, which are from separate first-order PBE0 runs in our DFT code.", "thermal_terms": "Ideal gases at 1 bar, of rigid rotors with unscaled harmonic vibrations, each in one conformer. The entropy of modes under about 100 cm⁻¹ is damped by Grimme's formula. All the methods share these terms.", "rates": "Transition-state theory from the free reactants over each saddle, with Eckart's tunnelling. That is in series with their meeting, as hard spheres 5 Å across, and with the products' parting, by detailed balance with such a meeting (or for a single product, with its falling apart at kT/h). They're forward rates, in the limit of high pressure, with any complex in a steady state. An error of 10 kJ/mol changes one eightfold at 300 °C. The shared entropies' error can be tenfold too, and isn't in the spread."}, "known_errors": ["Against measurements on small molecules, ωB97M-V missed three of our five marks. Its reaction enthalpies are off by 7 kJ/mol on average (8%) in 27 cases with no transition metal, which passed, and by 20 (24%) in 14 with one, which missed. Its 16 rates of abstraction are off threefold on average, which passed. Its 12 other rates are off twentyfold, and their changes between like cases by 106%, which missed. The worst are its only two of transition metals: Ti(NMe2)4 with NH3 is ten million times too slow, for no known reason, and Fe(CO)4 with H2, which changes spin, 20,000 times too fast. Its 20 activation energies are off by 7 kJ/mol (42%), which missed. In that order CCSD(T), which lacks that Ti case, is off by 6%, 16%, elevenfold, eightfold and 21%. Four more cases have no calculated rate. Nearly all the rates are of silanes and germanes, and none is of Mo, W, Ru, Rh or Ir, nor of an exchange between centres, a silylation, an addition to an oxo or a transfer of O.", "In 47 random cases with a rate, most of them small, a separate search from other random starts gave one over ten times higher in 1 (2%), by 300,000 times, and over ten times lower in 2.", "DFT refines only the potential's lowest saddle for a stage, unless that fails. "], "molecules": {"RuCp2": {"spin": "singlet", "reacting_bonds": ["Ru–C 2.17 Å, order 0.49; summed over that group's 5 donor atoms, 2.44"], "charges_e": ["Ru +0.30"], "dipole_D": 0.0, "symmetry_number": 10}, "CH3CH2OH": {"spin": "singlet", "reacting_bonds": ["H–O 0.96 Å, order 0.98"], "dipole_D": 1.66, "symmetry_number": 1}, "Ru(CH3CH2O)Cp": {"spin": "singlet", "reacting_bonds": ["Ru–O 1.85 Å, order 0.81"], "charges_e": ["Ru +0.34"], "dipole_D": 1.27, "symmetry_number": 1}, "CpH": {"spin": "singlet", "reacting_bonds": ["H–C 1.11 Å, order 0.92"], "dipole_D": 0.49, "symmetry_number": 2}}, "reaction_enthalpy_at_298_K_kJ_mol": {"ωB97M-V": 252.8, "PW6B95-D3(BJ)": 253.9, "PBE0-D3(BJ)": 252.5, "r²SCAN-D4": 233.0, "range": "20.9 kJ/mol, 8% of their mean size", "signs": "agree"}, "of_which_zero_point_kJ_mol": -4.7, "reaction_entropy_at_298_K_J_mol_K": 46.0, "ωB97M-V_reaction_free_energy_at_1_bar_kJ_mol": {"100 °C": 236.2, "200 °C": 232.5, "300 °C": 229.0, "400 °C": 225.6}, "paths": [{"whole_spin": "singlet", "tries": 208, "path": "The lowest found. A lower one may exist.", "stages": [{"saddle_between": "the reactants' complex and the products' complex, by descents on the potential, whose saddle is like this one", "imaginary_mode_cm-1": "1070i", "enthalpy_over_the_free_reactants_at_298_K_kJ_mol": {"ωB97M-V": 204.8, "PW6B95-D3(BJ)": 205.8, "PBE0-D3(BJ)": 190.5, "r²SCAN-D4": 164.2, "range": "41.6 kJ/mol, 22% of their mean size", "signs": "agree"}, "of_which_zero_point_kJ_mol": -11.9, "entropy_at_298_K_J_mol_K": -147.6, "parting": ["Ru–C 2.23 Å, order 0.45; summed over that group's 5 donor atoms, 1.09", "H–O 1.32 Å, order 0.31"], "forming": ["Ru–O 2.04 Å, order 0.42", "H–C 1.29 Å, order 0.59"], "charge_on_the_first_reactants_atoms_e": 0.11, "structure_Å": "Ru 0.00 0.00 0.00; C -0.98 -1.14 -1.53; H -1.29 -2.18 -1.41; C -1.77 0.00 -1.20; H -2.78 -0.01 -0.81; C -0.96 1.17 -1.44; H -1.26 2.21 -1.29; C 0.31 0.73 -1.95; H 1.15 1.37 -2.23; C 0.30 -0.70 -2.01; H 1.11 -1.34 -2.34; C 1.50 -1.28 2.51; H 1.19 -1.99 3.29; C 1.52 0.16 2.67; H 1.81 0.65 3.60; C 1.95 0.67 1.36; H 2.23 1.71 1.16; C 2.13 -0.41 0.48; H 2.67 -0.38 -0.47; C 1.78 -1.62 1.21; H 1.78 -2.63 0.79; C -2.36 -1.33 2.20; H -3.38 -1.57 2.53; H -1.65 -1.83 2.87; H -2.21 -1.74 1.19; C -2.12 0.18 2.20; H -2.85 0.68 1.54; H -2.28 0.58 3.21; O -0.82 0.53 1.79; H 0.25 0.36 2.55"}], "lowest_complexes_found": [{"what": "the products' complex", "enthalpy_over_the_free_reactants_at_298_K_kJ_mol": {"ωB97M-V": 149.3, "PW6B95-D3(BJ)": 147.1, "PBE0-D3(BJ)": 140.2, "r²SCAN-D4": 109.7, "range": "39.6 kJ/mol, 29% of their mean size", "signs": "agree"}, "entropy_at_298_K_J_mol_K": -161.5, "parting": ["Ru–C 2.12 Å, order 0.56; summed over that group's 5 donor atoms, 2.46", "H–O 2.19 Å, order 0.00"], "forming": ["Ru–O 2.04 Å, order 0.65", "H–C 1.10 Å, order 0.93"], "charge_on_the_first_reactants_atoms_e": 0.29}]}], "rates": {"°C": [100, 200, 300, 400], "log10_rate_constant_cm3_per_molecule_and_s": {"ωB97M-V": [-43.1, -36.8, -32.7, -29.9], "PW6B95-D3(BJ)": [-43.2, -36.9, -32.8, -30.0], "PBE0-D3(BJ)": [-42.5, -35.4, -31.5, -28.8], "r²SCAN-D4": [-39.8, -33.0, -29.1, -26.8], "range": [3.4, 3.9, 3.7, 3.2]}, "ωB97M-V_log10_chance_per_collision": [-33.6, -27.4, -23.4, -20.6], "ωB97M-V_limited_at_300_°C_by": "a saddle", "ωB97M-V_tunnelling_factor_at_the_highest_saddle": [1.0, 1.0, 1.0, 1.0]}, "run_times": ["search over shapes, conformers and spins, with the learned potential OrbMol-v2, 4 runs (9 to 21 atoms): 20 to 160 s each on 4 vCPUs (AMD EPYC, Intel Xeon).", "ωB97X-D3(BJ) relaxations and vibrations, and single points in four functionals, in PySCF, 2 runs (19 to 21 atoms): 1,878 to 3,394 s each on 8 vCPUs (AMD EPYC).", "ωB97X-D3(BJ) relaxations and vibrations, and single points in four functionals, in PySCF, 2 runs (9 to 11 atoms): 112 to 154 s each on 4 vCPUs (AMD EPYC, Intel Xeon).", "search for a reaction's path, with the learned potential OrbMol-v2, 2 runs (30 atoms): 1,657 to 4,074 s each on 16 vCPUs (AMD EPYC).", "ωB97X-D3(BJ) saddle search and vibrations, and single points in four functionals, in PySCF (30 atoms): 5,527 s on 16 vCPUs (AMD EPYC).", "ωB97X-D3(BJ) relaxation of a complex, its vibrations, and single points in four functionals, in PySCF (30 atoms): 5,309 s on 16 vCPUs (AMD EPYC)."]}